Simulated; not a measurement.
{"reaction": "PtCl2(CO) + SiHCl3 → PtH(SiCl3)Cl2(CO)", "what": "Oxidative addition in the gas: the metal inserts into the Si–H bond of SiHCl3.", "about": "One reaction of two uncharged molecules in the gas. The first is a precursor for atomic layer or chemical vapour deposition, a fragment of one or the product of its earlier exchanges, and the other a co-reactant, etchant, by-product or radical that it may meet. Such reactions run where doses overlap, and are only analogues of those on a surface. The reaction was listed by rule, so the same pair may react faster in another way, and its molecules may never have been made. Each is taken as a monomer, though some, such as BH3 and many of Al's, dimerise. Formulas show which atoms are joined, and no multiple bonds.", "method": {"program": "PySCF 2.15.1, in Gaussian basis sets with density fitting. Elements beyond Kr have scalar-relativistic core potentials, and lighter ones no relativity.", "search": "The learned potential OrbMol-v2 searched each molecule's shapes, conformers and spins. It sought the path from random guesses with the bonds half made, and by drawing the free molecules together, and followed each saddle down on both sides. Isomers of one complex are taken to interconvert freely.", "structures": "The lowest few forms of each molecule and the lowest path's saddles were relaxed in ωB97X-D3(BJ), in def2-TZVP with def2-SVP on C and H. So were that path's intermediates, and the reactants' complex and the deepest one where the potential binds them by over 34 kJ/mol, in one whole spin. That functional also gave the harmonic vibrations (by finite differences), the dipoles, the Mayer bond orders and the Hirshfeld charges, whose free atoms are spherical, spin-restricted Hartree–Fock ones.", "energies": "Single points on those structures in def2-TZVPD, with no counterpoise correction. ωB97M-V is the main method, and each molecule has the spin that is lowest in it. Open shells are unrestricted, and so is a singlet saddle, pair's complex or molecule with a partly filled d shell, where ωB97X-D3(BJ) finds that lower. Those states were tested for stability only in that functional, from which the others start. The d⁰ molecules of Cr, Ru and Os were tested too, unless a doubt says otherwise, but are taken as open shells only where all four functionals prefer that by 8 kJ/mol or more, since exact exchange favours it. Other singlet molecules are restricted and untested. r²SCAN has no exact exchange, and usually puts barriers too low. Spin–orbit coupling is left out, but for the levels of free O, OH and halogen atoms, which are from separate first-order PBE0 runs in our DFT code.", "CCSD(T)": "On restricted Hartree–Fock orbitals with a frozen core, in def2-TZVPP, plus MP2's change on going to def2-QZVPP. It isn't extrapolated to a complete basis. Transition metals' outer s and p shells, and the d shells of Ga to Br and In to I, are correlated in these valence bases with no counterpoise correction, which overbinds their saddles and complexes (by up to 26 kJ/mol, or 39%, in a few tests in MP2).", "thermal_terms": "Ideal gases at 1 bar, of rigid rotors with unscaled harmonic vibrations, each in one conformer. The entropy of modes under about 100 cm⁻¹ is damped by Grimme's formula. All the methods share these terms.", "rates": "Transition-state theory from the free reactants over each saddle, with Eckart's tunnelling. That is in series with their meeting, as hard spheres 5 Å across, and with the products' parting, by detailed balance with such a meeting (or for a single product, with its falling apart at kT/h). They're forward rates, in the limit of high pressure, with any complex in a steady state. An error of 10 kJ/mol changes one eightfold at 300 °C. The shared entropies' error can be tenfold too, and isn't in the spread."}, "known_errors": ["Against measurements on small molecules, ωB97M-V missed three of our five marks. Its reaction enthalpies are off by 7 kJ/mol on average (8%) in 27 cases with no transition metal, which passed, and by 20 (24%) in 14 with one, which missed. Its 16 rates of abstraction are off threefold on average, which passed. Its 12 other rates are off twentyfold, and their changes between like cases by 106%, which missed. The worst are its only two of transition metals: Ti(NMe2)4 with NH3 is ten million times too slow, for no known reason, and Fe(CO)4 with H2, which changes spin, 20,000 times too fast. Its 20 activation energies are off by 7 kJ/mol (42%), which missed. In that order CCSD(T), which lacks that Ti case, is off by 6%, 16%, elevenfold, eightfold and 21%. Four more cases have no calculated rate. Nearly all the rates are of silanes and germanes, and none is of Mo, W, Ru, Rh or Ir, nor of an exchange between centres, a silylation, an addition to an oxo or a transfer of O.", "In 47 random cases with a rate, most of them small, a separate search from other random starts gave one over ten times higher in 1 (2%), by 300,000 times, and over ten times lower in 2.", "DFT refines only the potential's lowest saddle for a stage, unless that fails. "], "molecules": {"PtCl2(CO)": {"spin": "singlet", "charges_e": ["Pt +0.41"], "dipole_D": 1.05, "symmetry_number": 2}, "SiHCl3": {"spin": "singlet", "reacting_bonds": ["Si–H 1.47 Å, order 0.94"], "charges_e": ["Si +0.35"], "dipole_D": 0.83, "symmetry_number": 3}, "PtH(SiCl3)Cl2(CO)": {"spin": "singlet", "reacting_bonds": ["Pt–Si 2.32 Å, order 0.75", "Pt–H 1.58 Å, order 0.64"], "charges_e": ["Pt +0.35"], "dipole_D": 4.4, "symmetry_number": 1}}, "the_parted_bond_in_the_product": "Si–H 1.99 Å, order 0.27", "reaction_enthalpy_at_298_K_kJ_mol": {"ωB97M-V": -113.5, "PW6B95-D3(BJ)": -107.3, "PBE0-D3(BJ)": -116.9, "r²SCAN-D4": -118.7, "CCSD(T)": -120.4, "range": "13.1 kJ/mol, 11% of their mean size", "signs": "agree"}, "of_which_zero_point_kJ_mol": 3.8, "reaction_entropy_at_298_K_J_mol_K": -172.8, "ωB97M-V_reaction_free_energy_at_1_bar_kJ_mol": {"100 °C": -48.3, "200 °C": -30.0, "300 °C": -12.0, "400 °C": 6.1}, "paths": [{"whole_spin": "singlet", "tries": 192, "path": "The lowest that one search found. A lower one may exist.", "another_search": "Those tries were in two searches, of which the other gave a path that DFT didn't confirm whole.", "stages": [{"saddle_between": "the reactants' complex and the product, by descents in DFT", "imaginary_mode_cm-1": "135i", "enthalpy_over_the_free_reactants_at_298_K_kJ_mol": {"ωB97M-V": -35.4, "PW6B95-D3(BJ)": -33.6, "PBE0-D3(BJ)": -34.6, "r²SCAN-D4": -31.7, "CCSD(T)": -34.1, "range": "3.7 kJ/mol, 11% of their mean size", "signs": "agree"}, "of_which_zero_point_kJ_mol": 3.2, "entropy_at_298_K_J_mol_K": -182.9, "parting": ["Si–H 1.49 Å, order 0.84"], "forming": ["Pt–Si 2.95 Å, order 0.06", "Pt–H 2.09 Å, order 0.11"], "other_bonds_between_the_two": ["Pt–Cl 2.75 Å, order 0.18"], "charge_on_the_first_reactants_atoms_e": -0.14, "structure_Å": "Pt 0.00 0.00 0.00; C -1.19 -1.29 -0.49; O -1.92 -2.10 -0.80; Cl 0.37 -0.97 2.04; Cl -0.21 1.09 -2.00; Cl 3.20 2.88 -0.82; Si 2.38 1.66 0.53; H 2.06 0.35 -0.11; Cl 3.59 1.35 2.10; Cl 0.59 2.42 1.16"}], "lowest_complexes_found": [{"what": "the reactants' complex", "enthalpy_over_the_free_reactants_at_298_K_kJ_mol": {"ωB97M-V": -78.1, "PW6B95-D3(BJ)": -71.6, "PBE0-D3(BJ)": -71.7, "r²SCAN-D4": -64.4, "range": "13.7 kJ/mol, 19% of their mean size", "signs": "agree"}, "entropy_at_298_K_J_mol_K": -163.1, "parting": ["Si–H 1.46 Å, order 0.95"], "forming": ["Pt–Si 3.57 Å, order 0.00", "Pt–H 4.05 Å, order 0.00"], "other_bonds_between_the_two": ["Pt–Cl 2.41 Å, order 0.38"], "charge_on_the_first_reactants_atoms_e": -0.19}]}], "rates": {"caution": "Some of these results are doubtful; see the notes after them.", "°C": [100, 200, 300, 400], "log10_rate_constant_cm3_per_molecule_and_s": {"ωB97M-V": [-11.2, -12.1, -12.7, -13.1], "PW6B95-D3(BJ)": [-11.4, -12.3, -12.9, -13.3], "PBE0-D3(BJ)": [-11.3, -12.2, -12.8, -13.2], "r²SCAN-D4": [-11.7, -12.5, -13.1, -13.4], "CCSD(T)": [-11.3, -12.3, -12.8, -13.2], "range": [0.5, 0.4, 0.4, 0.3]}, "ωB97M-V_log10_chance_per_collision": [-1.5, -2.5, -3.2, -3.6], "ωB97M-V_limited_at_300_°C_by": "a saddle", "ωB97M-V_tunnelling_factor_at_the_highest_saddle": [1.0, 1.0, 1.0, 1.0], "notes_on_the_results": {"caution": ["The other search's path has no rate, and may lie lower, so the real rate may be far higher than the one given."]}}, "doubts": ["A single product has to lose its energy in collisions, so at a reactor's low pressure the rate can be far lower, or the product may fall apart in another way.", "Some of these results are doubtful; see the notes after them."], "notes_on_the_results": {"doubts": ["In ωB97X-D3(BJ) PtH(SiCl3)Cl2(CO) has a singlet form at least 42 kJ/mol lower, in which a new Cl–Si bond has formed and a ligand has left the Pt, so it may not last.", "Its highest saddle lies below the free reactants in electronic energy, where transition-state theory overstates the rate. No barrier was sought on the way into the complex before it.", "The other search's path has no rate, and may lie lower, so the real rate may be far higher than the one given."]}, "run_times": ["search over shapes, conformers and spins, with the learned potential OrbMol-v2, 3 runs (5 to 10 atoms): 15 to 43 s each on 4 vCPUs (AMD EPYC, Intel Xeon).", "ωB97X-D3(BJ) relaxations and vibrations, and single points in four functionals, in PySCF, 2 runs (5 to 10 atoms): 673 to 1,977 s each on 16 vCPUs (AMD EPYC, Intel Xeon).", "ωB97X-D3(BJ) relaxations and vibrations, and single points in four functionals, in PySCF (5 atoms): 83 s on 8 vCPUs (Intel Xeon).", "search for a reaction's path, with the learned potential OrbMol-v2, 2 runs (10 atoms): 148 to 397 s each on 16 vCPUs (AMD EPYC, Intel Xeon).", "ωB97X-D3(BJ) saddle search and vibrations, and single points in four functionals, in PySCF, 3 runs (10 atoms): 3,294 to 4,766 s each on 16 vCPUs (AMD EPYC).", "ωB97X-D3(BJ) relaxation of a complex, its vibrations, and single points in four functionals, in PySCF, 4 runs (10 atoms): 1,098 to 1,668 s each on 16 vCPUs (AMD EPYC, Intel Xeon).", "CCSD(T) in a triple-zeta basis, and MP2 in that and a quadruple-zeta one, in PySCF, 2 runs (10 atoms): 2,996 to 3,405 s each on 32 vCPUs (AMD EPYC, Intel Xeon).", "ωB97X-D3(BJ) single points along a path, in PySCF (10 atoms): 1,109 s on 16 vCPUs (AMD EPYC).", "CCSD(T) in a triple-zeta basis, and MP2 in that and a quadruple-zeta one, in PySCF (5 atoms): 563 s on 8 vCPUs (AMD EPYC).", "CCSD(T) in a triple-zeta basis, and MP2 in that and a quadruple-zeta one, in PySCF (5 atoms): 143 s on 4 vCPUs (AMD EPYC)."]}